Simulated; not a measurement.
{"series": "Pairs of Ga on a site of Si with a defect on a site of C in 4H-SiC, at the charge 0", "what_changes": "the partner", "about": "These values are gathered from the members' own records, and the series may have further members that aren't given here. A pair of members is compared in the methods that have both. The methods disagree on it if two put it in opposite orders, each by more than any stated margin, and it's otherwise too close to tell if one is within that margin. Signs are counted likewise. A percentage is null where the mean size is within the margin. Agreement between methods doesn't show that they're right.", "quantities": [{"quantity": "the relaxation volume, in Å³", "methods_and_checks": ["Plane-wave PAW DFT, from supercells' stresses, with each method on its own lattice. Against measurements, and as a share of their mean size, HSE06 missed the volumes of 12 dopants in Si, Ge, GaAs and diamond by 20% on average, the pressure shifts of 16 levels in Si, Ge, GaAs and InP by 19%, and the traceless dipoles of 6 defects in Si and diamond by 26%, with every clear sign right. Most of those levels' shifts are largely the band's own. No other host was checked, and so no oxide or nitride."], "members": [{"member": "B on a site of C", "HSE06": 9.0, "DD-r²SCAN": 8.9, "r²SCAN": 8.7}, {"member": "Cl on a site of C", "HSE06": 15.5, "DD-r²SCAN": 15.4, "r²SCAN": 15.6}, {"member": "F on a site of C", "HSE06": 8.3, "DD-r²SCAN": 8.2, "r²SCAN": 8.5}, {"member": "N on a site of C", "HSE06": 1.5, "DD-r²SCAN": 1.4, "r²SCAN": 1.4}, {"member": "O on a site of C", "HSE06": 5.0, "DD-r²SCAN": 5.2, "r²SCAN": 5.1}, {"member": "P on a site of C", "HSE06": 15.5, "DD-r²SCAN": 15.4, "r²SCAN": 15.5}, {"member": "S on a site of C", "HSE06": 14.0, "DD-r²SCAN": 14.0, "r²SCAN": 14.1}, {"member": "Si on a site of C", "HSE06": 18.0, "DD-r²SCAN": 18.1, "r²SCAN": 18.2}, {"member": "a vacancy of C", "HSE06": 1.9, "DD-r²SCAN": 2.0, "r²SCAN": 2.0}], "agreement": {"margin": 0.7, "all methods": {"on_each_member's_sign": {"agree": 9, "disagree": 0}, "on_each_pair's_order": {"agree": 33, "disagree": 0, "too_close_to_tell": 3}}, "DD-r²SCAN against HSE06": {"on_each_member's_sign": {"agree": 9, "disagree": 0}, "on_each_pair's_order": {"agree": 33, "disagree": 0, "too_close_to_tell": 3}, "mean_difference": -0.0111, "mean_absolute_difference_as_percent_of_the_mean_size": 1.0, "mean_absolute_difference_in_changes_between_members_as_percent_of_their_mean_size": 1.7}, "r²SCAN against HSE06": {"on_each_member's_sign": {"agree": 9, "disagree": 0}, "on_each_pair's_order": {"agree": 33, "disagree": 0, "too_close_to_tell": 3}, "mean_difference": 0.0444, "mean_absolute_difference_as_percent_of_the_mean_size": 1.4, "mean_absolute_difference_in_changes_between_members_as_percent_of_their_mean_size": 2.3}}}]}